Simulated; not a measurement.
{"material": "Pm-3m LaCd(111) on P4₂/mnm TiO₂(101)", "family": "metals on semiconductors and insulators", "design": {"substrate": "TiO2", "film": "LaCd", "fit": 1}, "method": "One abrupt interface between two stoichiometric slabs in vacuum, at 0 K, with the film strained to the substrate. Indices are on the axes of each space group's standard setting. Each crystal was relaxed beforehand in r²SCAN+rVV10 in VASP. The learned potential PET-MAD ranked its faces and endings, and with D3 chose the arrangement, and but for magnetic metals and some other magnets set the film's thinning and inner displacements and each slab's far face, which DFT holds as they are. r²SCAN+rVV10 in our DFT code (PAW, 480 eV, dipole correction) relaxed up to 6 Å on each side of the interface, and the same atoms of each slab alone, for up to three pairs of endings. The values are those of the pair with the highest work of separation less the cost of its two cuts, which is the potential's less what the bare slabs gain in DFT. Band edges are those of the unstrained bulk crystals in HSE06, plus any spin–orbit shift from r²SCAN in VASP, lined up by the atoms' potentials in each slab's middle, and followed to the interface along any field there.", "check_against_measurements": {"summary": "The barriers were compared with published measurements on 249 pairs, whatever face was measured and with a pair's two barriers related by its measured gap, and were 0.45 eV off for electrons and 0.53 for holes (root mean square), with the largest misses on wide gaps. Their differences between two substrates under one metal beat predicting none, though for electrons only narrowly without the gaps of over 5 eV, but those between two metals on one substrate didn't: they were 0.44 eV off against 0.38, though 70% of those measured at 0.2 eV or more had the right sign. The works were compared with those of 62 pairs, mostly from liquid drops on ceramics or glass and then raised by 28% (the median by which the solid metals' calculated surface energies exceed their liquids' measured surface tensions), and were 0.76 J/m² too high on average, most of all on nitrides, SiC and diamond, and their differences were worse than predicting none (1.04 against 0.54 J/m²). The dipole is unchecked. Where two metals' barriers were calculated to differ by 0.65 eV or more, the measured difference was typically a third of that, so a ranking of metals is the calculation's, and may not hold in real contacts. The 25 electron barriers that were calculated at 0.6 eV or less, with 1.5 eV or more for holes, were 0.5 eV too low on average. About a fifth of the library was added after this comparison: most of its magnets, ordered alloys and semimetals, every crystal of over 24 atoms, and those with Pr, Nd or a noble gas. Eleven electron barriers with those metals, seven of them Cr's, were then 0.77 eV off, or 0.43 without Cr on BN, which was 2.2 eV too low. Three more were stopped unfinished.", "properties": {"electron barrier": {"bar": "missed, with an error in a change of substrate of 0.63 eV, against a bar of 0.40 and 1.31 for predicting no change", "least_change_taken_as_resolved": "0.65 eV"}, "hole barrier": {"bar": "missed, with an error in a change of substrate of 0.80 eV, against a bar of 0.40 and 1.71 for predicting no change", "least_change_taken_as_resolved": "0.8 eV"}}, "failed": {"a barrier's change between two metals on one substrate": "an error of 0.44 eV, against a bar of 0.40 and 0.38 for predicting no change", "work of separation": "an error in a change of 1.04 J/m², against a bar of 0.45 and 0.54 for predicting no change"}}, "known_limit": "Against measurements of liquid metals on crystals with a gap, this method's works of separation did worse than predicting no change. They are those of ideal, clean faces, and can be many times the measured ones, above all on diamond, SiC and nitrides.", "warnings": ["Nothing tests how far the two crystals would react in time, or whether this interface could be grown. Other faces, endings or oxygen contents can give very different values."], "caution": "Some of these results are doubtful; see the notes after them.", "substrate": {"formula": "TiO2", "space_group": "P4_2/mnm", "lattice_lengths_A": [4.587, 4.587, 2.957], "face": "(101)", "cells_in_the_ending": 1, "outer_planes_before_relaxing": "O₂, Ti₂ at 0.8 Å, O₂ at 1.5 Å, O₂ at 2.5 Å", "on_the_relaxed_bare_face": "each element's outermost atom lies at a depth of 0.0 Å for O and 0.8 Å for Ti", "hse06_gap_eV": 3.37, "r2scan_rvv10_gap_without_spin_orbit_coupling_eV": 2.21, "spin_orbit_coupling_included": false, "bare_ionisation_energy_eV": 7.54, "bare_electron_affinity_eV": 4.16}, "film": {"formula": "LaCd", "space_group": "Pm-3m", "lattice_lengths_A": [3.905, 3.905, 3.905], "face": "(111)", "cells_in_the_ending": 1, "outer_planes_before_relaxing": "La, Cd at 1.1 Å, La at 2.3 Å", "on_the_relaxed_bare_face": "each element's outermost atom lies at a depth of 0.0 Å for La and 0.9 Å for Cd", "note": "The lattice lengths are the unstrained crystal's, and the bare levels the strained film's.", "bare_work_function_eV": 2.43}, "fit": "2 cells of LaCd(111) on 2 of TiO₂(101), with [10-1] along [10-1], in 50.1 Å² and 120 atoms; the film is strained by −1.2% and −4.1% in the plane and +2.8% along its normal", "values": {"electron_barrier_eV": 0.44, "hole_barrier_eV": 2.93, "work_of_separation_J_per_m2": 1.97, "shortest_distance_across_A": 2.27, "interface_dipole_eV": -2.18}, "standard_errors": {"electron_barrier_eV": 0.2, "hole_barrier_eV": 0.2, "interface_dipole_eV": 0.2}, "definitions": {"electron_barrier_eV": "The substrate's conduction edge less the Fermi level.", "hole_barrier_eV": "The Fermi level less the substrate's valence edge.", "work_of_separation_J_per_m2": "The energy to part the interface into two relaxed slabs, with the film still strained.", "shortest_distance_across_A": "The shortest distance between an atom of the substrate and one of the film.", "interface_dipole_eV": "How far joining raises the film's levels against the substrate's, from where a common vacuum level puts them.", "standard_errors": "Rough allowances for tied endings, a field in a slab, charge in r²SCAN's bands or a semimetal's gap on the k-mesh. They aren't statistical, and leave out the method's own error."}, "search": ["the learned potential PET-MAD, with D3's dispersion, relaxed 32 placings of 2 pairs of endings, and has a work of separation of 2.10 J/m² for this one", "TiO₂ ends, before relaxing and in one cell of its face, in O₂, Ti₂ at 0.8 Å, O₂ at 1.5 Å, O₂ at 2.5 Å", "LaCd ends, before relaxing and in one cell of its face, in La, Cd at 1.1 Å, La at 2.3 Å"], "other_endings": ["in the same DFT with LaCd ending in Cd, La at 1.1 Å, Cd at 2.3 Å, which ranks 0.21 J/m² behind: electron barrier 0.43 eV, hole barrier 2.94 eV, dipole −0.85 eV and work of separation 1.77 J/m², with a bare work function of 3.75 eV for LaCd and La–O nearest across (its joined cell's furthest atom, of Cd, moved 0.81 Å; less sure, for charge in r²SCAN's own bands)"], "bonding": "shortest distance across 2.27 Å (La–O, the film's atom first); contacts within 1.17 times their covalent radii and 0.7 Å of both atoms' shortest: La–O 8.0 per nm² at 2.27–2.29 Å", "structure": {"cell_A": [[0.0, 5.458, 0.0], [-9.175, 0.0, 0.0], [0.0, 0.0, 48.0]], "symbols": "O O Ti Ti O O O O Ti Ti O O O O Ti Ti O O O O Ti Ti O O O O Ti Ti O O O O Ti Ti O O O O Ti Ti O O O O Ti Ti O O O O Ti Ti O O O O Ti Ti O O O O Ti Ti O O O O Ti Ti O O O O Ti Ti O O O O Ti Ti O O O O Ti Ti O O O O Ti Ti O O Cd La Cd La Cd La Cd La Cd La Cd La Cd La Cd La Cd La Cd La Cd La Cd La", "substrate_atoms": 96, "positions_from_the_learned_potential_A": [[-3.26, 4.52, 7.27], [-3.63, 1.8, 7.27], [-4.36, 0.34, 8.08], [-2.52, 3.07, 8.08], [-1.39, 1.43, 8.72], [-0.9, 4.16, 8.72], [-3.22, 2.94, 9.75], [-3.66, 0.21, 9.75], [-4.69, 4.09, 10.43], [-2.19, 1.36, 10.43], [-1.38, 5.3, 11.22], [-0.91, 2.57, 11.22], [-3.18, 1.35, 12.19], [-3.7, 4.08, 12.19], [-4.59, 2.55, 12.96], [-2.29, 5.28, 12.96], [-1.4, 3.73, 13.71], [-0.9, 1.0, 13.71], [-3.19, 5.24, 14.68], [-3.69, 2.51, 14.68], [-4.59, 0.95, 15.44], [-2.29, 3.68, 15.44], [-1.4, 2.12, 16.2], [-0.9, 4.85, 16.2], [-3.19, 3.63, 17.17], [-3.69, 0.91, 17.17], [-4.59, 4.81, 17.93], [-2.29, 2.08, 17.93], [-1.4, 0.52, 18.68], [-0.9, 3.25, 18.68], [-3.19, 2.03, 19.66], [-3.69, 4.76, 19.66], [-4.59, 3.2, 20.41], [-2.29, 0.48, 20.41], [-1.38, 4.39, 21.23], [-0.88, 1.64, 21.24], [-3.2, 0.45, 22.18], [-3.68, 3.18, 22.18], [-4.55, 1.67, 22.87], [-2.33, 4.4, 22.87], [-1.34, 2.81, 23.62], [-0.95, 0.08, 23.75], [-3.23, 4.21, 24.68], [-3.66, 1.48, 24.68], [-4.68, 5.32, 25.16], [-2.21, 2.59, 25.16], [-1.37, 1.3, 26.27], [-1.09, 3.92, 26.22], [-7.84, 4.52, 7.27], [-8.21, 1.8, 7.27], [-8.95, 0.34, 8.08], [-7.11, 3.07, 8.08], [-5.98, 1.43, 8.72], [-5.49, 4.16, 8.72], [-7.81, 2.94, 9.75], [-8.25, 0.21, 9.75], [-0.11, 4.09, 10.43], [-6.77, 1.36, 10.43], [-5.97, 5.3, 11.22], [-5.5, 2.57, 11.22], [-7.77, 1.35, 12.19], [-8.28, 4.08, 12.19], [0.0, 2.55, 12.96], [-6.88, 5.28, 12.96], [-5.98, 3.73, 13.71], [-5.49, 1.0, 13.71], [-7.78, 5.24, 14.68], [-8.28, 2.51, 14.68], [0.0, 0.95, 15.44], [-6.88, 3.68, 15.44], [-5.98, 2.12, 16.2], [-5.49, 4.85, 16.2], [-7.78, 3.63, 17.17], [-8.28, 0.91, 17.17], [0.0, 4.81, 17.93], [-6.88, 2.08, 17.93], [-5.98, 0.52, 18.68], [-5.49, 3.25, 18.68], [-7.78, 2.03, 19.66], [-8.28, 4.76, 19.66], [0.0, 3.2, 20.41], [-6.88, 0.48, 20.41], [-6.0, 4.37, 21.24], [-5.5, 1.66, 21.23], [-7.8, 0.42, 22.2], [-8.26, 3.15, 22.2], [-9.1, 1.59, 22.91], [-6.96, 4.32, 22.91], [-5.93, 2.82, 23.74], [-5.55, 0.08, 23.62], [-7.82, 4.29, 24.78], [-8.24, 1.56, 24.79], [-0.12, 5.32, 25.38], [-6.76, 2.59, 25.38], [-5.78, 1.19, 26.23], [-5.52, 4.02, 26.27], [-2.97, 5.27, 40.73], [-4.46, 2.54, 39.86], [-5.96, 5.27, 38.91], [-2.88, 5.27, 37.53], [-4.39, 2.55, 36.46], [-5.9, 5.28, 35.31], [-2.84, 5.28, 34.15], [-4.29, 2.55, 33.07], [-5.84, 5.28, 31.7], [-2.81, 5.28, 30.7], [-4.23, 2.55, 29.7], [-6.21, 5.3, 28.03], [-7.56, 2.54, 40.73], [-9.04, 5.27, 39.86], [-1.37, 2.54, 38.91], [-7.47, 2.54, 37.53], [-8.98, 5.28, 36.46], [-1.31, 2.55, 35.31], [-7.42, 2.55, 34.15], [-8.96, 5.28, 33.09], [-1.25, 2.55, 31.55], [-7.28, 2.56, 30.85], [-8.88, 5.29, 29.86], [-0.65, 2.57, 28.01]], "relaxed_positions_A": [[-3.26, 4.52, 7.27], [-3.63, 1.8, 7.27], [-4.36, 0.34, 8.08], [-2.52, 3.07, 8.08], [-1.39, 1.43, 8.72], [-0.9, 4.16, 8.72], [-3.22, 2.94, 9.75], [-3.66, 0.21, 9.75], [-4.69, 4.09, 10.43], [-2.19, 1.36, 10.43], [-1.38, 5.3, 11.22], [-0.91, 2.57, 11.22], [-3.18, 1.35, 12.19], [-3.7, 4.08, 12.19], [-4.59, 2.55, 12.96], [-2.29, 5.28, 12.96], [-1.4, 3.73, 13.71], [-0.9, 1.0, 13.71], [-3.19, 5.24, 14.68], [-3.69, 2.51, 14.68], [-4.59, 0.95, 15.44], [-2.29, 3.68, 15.44], [-1.4, 2.12, 16.2], [-0.9, 4.85, 16.2], [-3.19, 3.63, 17.17], [-3.69, 0.91, 17.17], [-4.59, 4.81, 17.93], [-2.29, 2.08, 17.93], [-1.4, 0.52, 18.68], [-0.9, 3.25, 18.68], [-3.19, 2.03, 19.66], [-3.69, 4.76, 19.66], [-4.59, 3.2, 20.41], [-2.29, 0.48, 20.41], [-1.38, 4.38, 21.21], [-0.89, 1.64, 21.21], [-3.21, 0.44, 22.17], [-3.67, 3.17, 22.16], [-4.57, 1.66, 22.86], [-2.33, 4.38, 22.85], [-1.35, 2.79, 23.64], [-0.95, 0.07, 23.72], [-3.22, 4.22, 24.67], [-3.67, 1.49, 24.69], [-4.67, 5.32, 25.17], [-2.22, 2.6, 25.18], [-1.35, 1.3, 26.27], [-1.07, 3.94, 26.24], [-7.84, 4.52, 7.27], [-8.21, 1.8, 7.27], [-8.95, 0.34, 8.08], [-7.11, 3.07, 8.08], [-5.98, 1.43, 8.72], [-5.49, 4.16, 8.72], [-7.81, 2.94, 9.75], [-8.25, 0.21, 9.75], [-0.11, 4.09, 10.43], [-6.77, 1.36, 10.43], [-5.97, 5.3, 11.22], [-5.5, 2.57, 11.22], [-7.77, 1.35, 12.19], [-8.28, 4.08, 12.19], [0.0, 2.55, 12.96], [-6.88, 5.28, 12.96], [-5.98, 3.73, 13.71], [-5.49, 1.0, 13.71], [-7.78, 5.24, 14.68], [-8.28, 2.51, 14.68], [0.0, 0.95, 15.44], [-6.88, 3.68, 15.44], [-5.98, 2.12, 16.2], [-5.49, 4.85, 16.2], [-7.78, 3.63, 17.17], [-8.28, 0.91, 17.17], [0.0, 4.81, 17.93], [-6.88, 2.08, 17.93], [-5.98, 0.52, 18.68], [-5.49, 3.25, 18.68], [-7.78, 2.03, 19.66], [-8.28, 4.76, 19.66], [0.0, 3.2, 20.41], [-6.88, 0.48, 20.41], [-5.99, 4.37, 21.21], [-5.5, 1.65, 21.21], [-7.81, 0.41, 22.19], [-8.25, 3.14, 22.19], [-9.11, 1.58, 22.89], [-6.94, 4.3, 22.9], [-5.93, 2.81, 23.73], [-5.54, 0.07, 23.62], [-7.83, 4.29, 24.77], [-8.24, 1.55, 24.79], [-0.12, 5.32, 25.35], [-6.75, 2.58, 25.39], [-5.83, 1.19, 26.25], [-5.52, 4.02, 26.25], [-2.93, 5.27, 40.67], [-4.41, 2.54, 39.8], [-5.92, 5.27, 38.85], [-2.84, 5.28, 37.47], [-4.34, 2.55, 36.4], [-5.85, 5.28, 35.25], [-2.79, 5.28, 34.09], [-4.21, 2.56, 32.99], [-5.86, 5.29, 31.84], [-2.8, 5.28, 30.71], [-4.07, 2.55, 29.51], [-6.09, 5.28, 28.06], [-7.52, 2.54, 40.67], [-9.0, 5.27, 39.8], [-1.33, 2.54, 38.85], [-7.43, 2.55, 37.47], [-8.93, 5.28, 36.4], [-1.26, 2.55, 35.25], [-7.38, 2.55, 34.09], [-8.92, 5.28, 33.05], [-1.14, 2.55, 31.56], [-7.13, 2.56, 30.71], [-8.82, 5.3, 29.87], [-0.72, 2.58, 28.03]], "largest_force_eV_per_A": 0.075}, "notes_on_the_results": {"warnings": ["The Fermi level has reached r²SCAN's own conduction band, whose carriers hold it back, so the barriers are less sure. The edges are read just behind the relaxed atoms."]}, "run_times": ["structure search with the learned potential PET-MAD and D3 (120 atoms): 291 s on 16 vCPUs (AMD EPYC).", "r²SCAN+rVV10 potentials and edges of a bulk crystal in our DFT code (6 atoms): 4 s on 16 vCPUs (AMD EPYC).", "HSE06 band edges of a bulk crystal in our DFT code (6 atoms): 6 s on 16 vCPUs (AMD EPYC).", "r²SCAN+rVV10 relaxation of a slab in our DFT code, 5 runs (24 to 120 atoms): 32 to 658 s each on 16 vCPUs (AMD EPYC, Intel Xeon).", "r²SCAN+rVV10 single point of a slab in our DFT code, 5 runs (24 to 120 atoms): 38 to 404 s each on 16 vCPUs (AMD EPYC, Intel Xeon)."]}